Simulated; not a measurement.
{"property": "energy of slip along a plane", "host": "W", "host_structure": "bcc", "slip": "slip by 1/2[1 -1 1] on (1 1 0)", "condition": "−3% of normal strain", "series": ["The slip by 1/2[1 -1 1] on (1 1 0) in bcc W, by normal strain"], "definition": "It's the generalised stacking-fault energy: the excess over the perfect crystal, for each unit of area, as the crystal above a plane slips on that below. Its highest value is the unstable fault energy, and isn't a dislocation's Peierls barrier. On the straight path the atoms and the cell relax only along the normal. Its second half mirrors its first. No atom relaxes along the vector, and the plane keeps its smallest cell, so a lower route may exist. The strain lies along the normal, with the plane's lattice held. Every functional's energy is at r²SCAN's constant normal stress, and counts the work done against that, which is most of the strain's effect, so their agreement on it says little.", "method": "r²SCAN, with plane waves and PAW, in a leaning periodic cell of 10 atoms with no vacuum, and one slip plane in its 22 Å. The learned potential PET-MAD mapped 121 shifts, up to 1.0 Å to either side of the straight path, in the unstrained neutral crystal. It found no route over 4% lower, and r²SCAN's top fell by under 2% when it was shaken and freed sideways. The plane waves faded out smoothly about a cutoff of 330 eV, with Gaussian smearing of 0.2 eV, and energies are taken to zero width. It was relaxed on 17×17×2 (generalised) k-points, and its energy is on 31×31×4 (generalised). The DFT code's search for lower electronic states ran on each final structure, and included magnetic ones. PBEsol, RPBE and LDA repeated the highest points as single points on r²SCAN's structures, at 330, 330 and 330 eV. The structures were scaled by 0.995 for PBEsol, 1.009 for RPBE and 0.989 for LDA, which brings the pure host to that functional's own volume. There is no spin–orbit coupling, and no vibration or temperature. Neighbours are listed out to 3.35 Å, or to 1.22 times the nearest one's distance if that is more.", "known_errors": "The energy of slip hasn't been checked against measurements. Cells half as long again moved six curves' tops by 0.3% on average. A search on a wider grid, with about four times the points, found no lower unbroken path for any of 20 curves drawn at random. The effect of strain or of carriers hasn't been checked against measurements.", "geometry_r2SCAN": {"vector_in_the_printed_cells_ang": [0.915, -2.587, 0.0], "its_length_ang": 2.744, "gap_between_the_atomic_planes_ang": 2.174}, "straight_path": {"highest_energy_mJ_per_m2": {"r2SCAN": 2246, "PBEsol": 2115, "RPBE": 2003, "LDA": 2110}, "agreement": "The methods agree on the sign. They span 243, or 11% of their mean size.", "its_share_of_the_vector": 0.5, "steepest_slope_r2SCAN_GPa": 27.29, "curve_r2SCAN": {"share_of_the_vector": [0.1, 0.2, 0.3, 0.4, 0.5], "energy_mJ_per_m2": [328, 1038, 1693, 2109, 2246], "restoring_stress_GPa": [21.81, 26.72, 19.82, 10.01, 0.0], "expansion_along_the_normal_ang": [0.03, 0.09, 0.14, 0.16, 0.16], "shortest_distance_across_the_plane_ang": ["W–W 2.64", "W–W 2.64", "W–W 2.66", "W–W 2.69", "W–W 2.73"]}, "at_the_highest_point_r2SCAN": {"on_the_coarser_mesh_mJ_per_m2": 2231, "nearest_inequivalent_atoms": [{"element": "W", "height_ang": -3.35, "neighbours_ang": "4 W at 2.686, 4 W at 2.744, 4 W at 3.118, 2 W at 3.169", "bader_charge_e": 0.0}, {"element": "W", "height_ang": -1.18, "neighbours_ang": "2 W at 2.686, 2 W at 2.729, 4 W at 2.744, 2 W at 3.118, 2 W at 3.169", "bader_charge_e": 0.0}], "cell_ang": [[2.744, 0.0, 0.0], [-0.915, 2.587, 0.0], [0.457, -1.294, 21.901]], "atoms_ang": ["W 0.915 1.294 1.004", "W 0.000 0.000 3.179", "W 0.915 1.294 5.353", "W 0.000 0.000 7.520", "W 0.915 1.294 9.688", "W -0.457 1.294 12.047", "W 1.372 0.000 14.215", "W -0.457 1.294 16.383", "W 1.372 0.000 18.557", "W -0.457 1.294 20.731"]}}, "perfect_crystal_r2SCAN": {"space_group": "Im-3m (229)", "unstrained_cell_to_which_the_indices_refer": {"a_ang": 3.169, "b_ang": 3.169, "c_ang": 3.169, "alpha": 90.0, "beta": 90.0, "gamma": 90.0}, "bulk_modulus_at_fixed_shape_and_sites_GPa": 319, "stress_xx_yy_zz_GPa_tension_positive": [-7.2, -7.0, -17.4], "atoms": [{"element": "W", "neighbours_ang": "4 W at 2.690, 4 W at 2.744, 4 W at 3.122, 2 W at 3.169", "bader_charge_e": 0.0}]}, "run_times": ["r²SCAN relaxation of the perfect crystal, in the DFT code (1 atoms): 11 s on 8 vCPUs (AMD EPYC).", "a search of paths of slip on the learned potential PET-MAD (6 atoms): 26 s on 16 vCPUs (AMD EPYC).", "r²SCAN single points of the perfect crystal, in the DFT code (10 atoms): 73 s on 8 vCPUs (AMD EPYC).", "r²SCAN relaxations and single points along a slip, in the DFT code, 2 runs (10 atoms): 154 to 603 s each on 16 vCPUs (AMD EPYC).", "PBEsol search for the perfect crystal's volume, in the DFT code (1 atoms): 5 s on 8 vCPUs (AMD EPYC).", "PBEsol single points on r²SCAN's structures, in the DFT code (10 atoms): 59 s on 16 vCPUs (AMD EPYC).", "RPBE search for the perfect crystal's volume, in the DFT code (1 atoms): 5 s on 8 vCPUs (AMD EPYC).", "RPBE single points on r²SCAN's structures, in the DFT code (10 atoms): 64 s on 16 vCPUs (AMD EPYC).", "LDA search for the perfect crystal's volume, in the DFT code (1 atoms): 5 s on 8 vCPUs (AMD EPYC).", "LDA single points on r²SCAN's structures, in the DFT code (10 atoms): 56 s on 16 vCPUs (AMD EPYC)."]}